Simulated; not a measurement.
{"formula": "Ba3LuCrS6", "space_group": "R-3c", "property": "effective masses", "method": {"name": "r²SCAN+rVV10 without spin–orbit coupling or phonons, as the bare bands' conductivity masses, averaged over each edge's carriers at 300 K", "program": "The DFT code and BoltzTraP2 26.3.1", "known_error": "We have no test on magnets or on bands as narrow as its holes', whose masses depend strongly on the functional, and whose real carriers often hop as small polarons."}, "notes": ["A carrier's mass is the harmonic mean over directions.", "The distance to the next band is the least at one k-point, among the states within 0.1 eV of the edge.", "The moments are held in their order, which a real crystal may have lost at 300 K. Another order, even of nearly the same energy, can halve or double a heavy mass.", "The remaining notes are on the crystal's structure and ground state.", "Without a U, the gap in r²SCAN+rVV10 of a compound with moments on an open d shell can be several times too narrow.", "r²SCAN+rVV10 can choose the wrong magnetic order, or give one to a crystal that really has none."], "values": {"electron_mass_mₑ": 2.1, "electron_masses_by_direction_mₑ": {"in the ab plane": 2.0, "along c": 2.4}, "electron_density_of_states_mass_mₑ": 4.7, "effective_density_of_conduction_states_at_300_K_per_cm3": 2.6e+20, "conduction_bottom_at": "Γ", "distance_to_the_next_conduction_band_of_its_spin_eV": 0.0, "hole_mass_mₑ": 6.9, "hole_masses_by_direction_mₑ": {"in the ab plane": 7.5, "along c": 5.9}, "hole_density_of_states_mass_mₑ": 7.0, "effective_density_of_valence_states_at_300_K_per_cm3": 4.7e+20, "valence_top_at": "Γ", "distance_to_the_next_valence_band_of_its_spin_eV": 0.0}, "structure": {"cell": {"a": 11.931, "c": 13.345}, "sites": [["Ba", "18e", 0.3765, 0, 0.25], ["Lu", "6a", 0, 0, 0.25], ["Cr", "6b", 0, 0, 0], ["S", "36f", 0.0245, 0.1742, 0.3871]], "relaxed_in": "r²SCAN+rVV10", "starting_structure": "a guess, made by putting other elements into another crystal's structure, and relaxing or resizing it with learned potentials"}, "ground_state": {"method": "r²SCAN+rVV10", "program": "dft", "energy_above_hull_meV_per_atom": 0, "magnetic_order": "antiferromagnetic"}, "notes_on_the_results": {"notes": ["Two bands of one spin meet at the conduction bottom, to within 5 meV."]}, "run_times": {"this_property": ["r²SCAN+rVV10 single point with band energies, 6 runs (22 atoms, 108 k-points, spin-polarised): from 19 s (bands at 20 k-points) to 3.5 min (bands at 320 k-points) on 16 vCPUs, summing to 11 min.", "BoltzTraP2, band interpolation and Boltzmann transport (22 atoms, 22 bands, 457 irreducible k-points): 17 s on 4 vCPUs (AMD EPYC).", "Together these used 2.9 vCPU-hours."]}}